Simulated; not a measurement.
{"formula": "SnB5O7F3", "space_group": "Cmc2_1", "property": "Bader charges", "method": {"name": "r²SCAN, with Bader's analysis of the density", "program": "our DFT code", "known_error": "In our tests on over 100 crystals, our DFT code's and VASP's mean charges of an element differed by 0.01 e in the median, and by about 0.3 e at most, in perchlorates, where our DFT code's match a calculation with all the electrons."}, "notes": ["A Bader charge is not an oxidation state: in a salt it's usually smaller, and in an alloy it also counts how the atoms share the space.", "Our own script averages the atoms' charges, and gives any maximum of the density on a bond between two like atoms of a non-metal or metalloid to those atoms.", "The values leave out spin–orbit coupling.", "The remaining notes are on the crystal's structure and ground state.", "The gap in r²SCAN is typically 20 to 30% too narrow, by our tests.", "With spin–orbit coupling a gap in r²SCAN is usually too narrow, so it needn't be nearer the real one than the gap without."], "structure": {"cell": {"a": 9.973, "b": 8.668, "c": 8.098}, "sites": [["Sn", "4a", 0, 0.2233, 0], ["B", "4a", 0, 0.1804, 0.3765], ["B", "8b", 0.136, 0.359, 0.5698], ["B", "8b", 0.2347, 0.2423, 0.312], ["O", "4a", 0, 0.3157, 0.4905], ["O", "8b", 0.1146, 0.1769, 0.2684], ["O", "8b", 0.1515, 0.2759, 0.7227], ["O", "8b", 0.2436, 0.3249, 0.4549], ["F", "4a", 0, 0.0459, 0.4816], ["F", "8b", 0.134, 0.4811, 0.099]], "relaxed_in": "r²SCAN", "starting_structure": "a guess, made by putting other elements into another crystal's structure, and relaxing or resizing it with learned potentials"}, "values": {"mean_charges_e": {"Sn": 1.66, "B": 2.45, "O": -1.62, "F": -0.86}, "mean_basin_volumes_Å3": {"Sn": 19.1, "B": 1.3, "O": 14.7, "F": 15.3}}, "ground_state": {"method": "r²SCAN", "program": "our DFT code", "energy_above_hull_meV_per_atom": 0, "magnetic_order": "none"}, "run_times": {"this_property": ["Our DFT code, r²SCAN single point with Bader charges (32 atoms, 128 k-points): 30 s on 16 vCPUs (AMD EPYC)."]}}